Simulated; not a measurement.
{"title": "Sn (adatom) + Si (top layer) → Sn (top layer) + Si (adatom), on Si(001)-2×1, strained by +1.5% in its plane", "sort": "incorporation of an adatom", "process": "epitaxy on Si from the vapour, or its doping, pretreatment or contamination", "equation": "Sn (adatom) + Si (top layer) → Sn (top layer) + Si (adatom)", "surface": "Si(001)-2×1, strained by +1.5% in its plane: rows of dimers, eight to a cell. It is clean.", "series": [{"series": "incorporation of an adatom, as the strain changes (dopant: Sn; crystal: Si; face: (001)-2×1; cover: none)", "what_changes": "the strain", "here": "strained by +1.5% in its plane"}, {"series": "incorporation of an adatom, as the dopant changes (crystal: Si; face: (001)-2×1; cover: none; strain: strained by +1.5% in its plane)", "what_changes": "the dopant", "here": "Sn"}], "method": {"slab": "The slab has 7 atomic layers, and was built, before its strain, at the bulk's r²SCAN+rVV10 lattice constants. Its lowest two layers are held, as is the underside's ending of H. The top's reconstruction and cover were chosen, and weren't tested against others. For this record DFT relaxed all but the 64 held atoms of the slab's 145 (SnSi₁₁₂H₃₂), in a periodic cell of 15.61 by 15.61 Å at 90° (2.44 nm²) that is 25 Å high.", "dft": "Plane-wave PAW DFT in our DFT code, with a cutoff of 510 eV (around which the plane waves fade out), the single k-point (0.25, 0.25), Gaussian smearing of 0.02 eV and a dipole correction. Structures were converged on r²SCAN+rVV10's own forces, to 0.03 eV/Å unless a doubt says otherwise, by our optimiser, in which a learned potential only chooses the next point. Each energy is then a single point with a search for lower electronic states, magnetic ones included. The values in HSE06-D3(BJ), rev-vdW-DF2 and RPBE are such single points on r²SCAN+rVV10's structures, and not those methods' own minima or saddles. RPBE has no dispersion term, so can put a state that dispersion binds, as it does a large adsorbed molecule, far too high.", "search": "Where a state's sites or forms were searched, that was done with the potential PET-MAD (PET-MAD-S 1.6, learned from r²SCAN without spin), with D3(BJ) added. DFT relaxed the lowest few, and its lowest is given, passing over any that were seen to have split or swapped atoms. A lower form may exist."}, "known_errors": ["This sort of energy hasn't been checked against measurements.", "On our structures, mostly of non-metals, VASP's single points repeated 133 of r²SCAN+rVV10's barriers to 0.008 eV on average (1% of their mean size), and 159 reaction energies to 0.012 eV (1%). A finer k-mesh moved such values by under 0.01 eV on average (under 1%), and by 0.17 eV at most.", "Energies are electronic ones, extrapolated to no smearing, with no zero-point, thermal or entropy terms and no spin–orbit coupling. They hold for this slab and coverage, and the slab's size wasn't varied for this case."], "values": [{"quantity": "incorporation energy", "definition": "The change in energy as an adatom of Sn and one Si atom of the top layer swap roles, which is negative where that is favoured. Each adatom is in the lowest place that was found near the site, other than those in which it enters the lattice, which can be lower. No path between the two was calculated.", "eV": {"r²SCAN+rVV10": 0.17, "HSE06-D3(BJ)": 0.2, "rev-vdW-DF2": 0.19, "RPBE": 0.21}, "agreement": "The slab's 3 methods with dispersion agree on the sign, and span 0.03 eV, or 18% of r²SCAN+rVV10's value. RPBE, without dispersion, has the same sign as r²SCAN+rVV10."}], "notes": ["HSE06-D3(BJ)'s values are less sure, since the program warned of the state “Sn as an adatom” and the state “Sn in the top layer, and the Si atom that it displaced as an adatom nearby” (dispersion reference change)."], "states": {"about": "All of these are r²SCAN+rVV10's, unless a key names another method. An atom's number is its place in the cell, and a bonded neighbour is any atom within about 1.3 times the sum of the covalent radii, which at a saddle can be a mere contact. Bader's charges are left out where their basins were doubtful, and on a slab with covalent bonds between like atoms, where their signs can mislead. Löwdin's are on another scale, and are too positive by the electrons that their orbitals miss, as their mean shows. A slab's gap and edges are those of the whole thin slab at its k-points, surface states and underside included, so they aren't the material's own. Those points omit Γ, so they can overstate even the slab's gap, and serve only to compare states. The dipole is the whole cell's, and is positive where its positive end is on top.", "each": [{"state": "Sn as an adatom", "formula": "SnSi₁₁₂H₃₂", "forms_relaxed_by_dft": 8, "bonded_neighbours_Å": {"Sn145": "Si16 2.67, Si12 2.70, Si28 2.79", "Si11": "Si27 2.31, Si23 2.33, Si12 2.35"}, "loewdin_charges_e": {"Sn145": 0.22, "Si11": 0.21, "mean of all atoms": 0.04}, "gap_eV": {"r²SCAN+rVV10": 0.36, "HSE06-D3(BJ)": 0.7}, "band_edges_from_the_vacuum_eV": {"r²SCAN+rVV10": {"highest_filled": -5.06, "lowest_empty": -4.69}, "HSE06-D3(BJ)": {"highest_filled": -5.18, "lowest_empty": -4.48}}, "dipole_e_Å": -0.17, "positions_Å": "Si11 8.67 7.85 14.40; Si12 10.96 7.91 14.90; Si16 10.82 11.61 14.85; Si23 7.90 5.75 13.72; Si27 7.85 9.89 13.70; Si28 11.61 9.77 13.48; Sn145 12.33 9.86 16.17"}, {"state": "Sn in the top layer, and the Si atom that it displaced as an adatom nearby", "formula": "SnSi₁₁₂H₃₂", "forms_relaxed_by_dft": 8, "bonded_neighbours_Å": {"Si145": "Si10 2.37, Si14 2.39, Si26 2.41", "Sn11": "Si27 2.69, Si23 2.69, Si12 2.71"}, "loewdin_charges_e": {"Si145": -0.01, "Sn11": 0.05, "mean of all atoms": 0.04}, "gap_eV": {"r²SCAN+rVV10": 0.38, "HSE06-D3(BJ)": 0.7}, "band_edges_from_the_vacuum_eV": {"r²SCAN+rVV10": {"highest_filled": -5.12, "lowest_empty": -4.75}, "HSE06-D3(BJ)": {"highest_filled": -5.25, "lowest_empty": -4.55}}, "dipole_e_Å": -0.25, "positions_Å": "Si10 2.96 7.96 14.87; Sn11 8.32 7.82 15.57; Si12 10.83 7.79 14.55; Si14 3.13 11.52 14.91; Si23 7.87 5.91 13.73; Si26 3.88 9.75 13.46; Si27 7.86 9.71 13.71; Si145 4.31 9.66 15.83"}]}, "run_times": ["relaxations with the learned potential PET-MAD and D3(BJ), 2 runs (145 atoms): 253 to 626 s each on 8 vCPUs (AMD EPYC).", "r²SCAN+rVV10 relaxation in our DFT code, with the learned potential PET-MAD choosing the steps, 16 runs (145 atoms): 73 to 182 s each on 16 vCPUs (AMD EPYC).", "r²SCAN+rVV10 single point in our DFT code, with a search for lower electronic states, 16 runs (145 atoms): 166 to 632 s each on 16 vCPUs (AMD EPYC, Intel Xeon).", "rev-vdW-DF2 single point in our DFT code, with a search for lower electronic states, 2 runs (145 atoms): 76 to 180 s each on 16 vCPUs (AMD EPYC, Intel Xeon).", "RPBE single point in our DFT code, with a search for lower electronic states, 2 runs (145 atoms): 81 to 105 s each on 16 vCPUs (AMD EPYC, Intel Xeon).", "HSE06-D3(BJ) single point in our DFT code, with a search for lower electronic states, 2 runs (145 atoms): 23 s each on one H200."]}